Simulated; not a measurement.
{"property": "energy of slip along a plane", "host": "SiC", "host_structure": "6H", "slip": "slip by 1/3[1 -1 0 0] on (0 0 0 1), in the glide set", "condition": "−3% of normal strain", "series": ["The slip by 1/3[1 -1 0 0] on (0 0 0 1), in the glide set in 6H-SiC, by normal strain"], "definition": "It's the generalised stacking-fault energy: the excess over the perfect crystal, for each unit of area, as the crystal above a plane slips on that below. Its highest value is the unstable fault energy, and isn't a dislocation's Peierls barrier. On the straight path the atoms and the cell relax only along the normal. No atom relaxes along the vector, and the plane keeps its smallest cell, so a lower route may exist. Where the plane has unlike gaps between its layers of atoms, the curve is for one of them, which the structure shows. The strain lies along the normal, with the plane's lattice held. Every functional's energy is at r²SCAN's constant normal stress, and counts the work done against that, which is most of the strain's effect, so their agreement on it says little.", "method": "r²SCAN, with plane waves and PAW, in a leaning periodic cell of 24 atoms with no vacuum, and one slip plane in its 29 Å. The learned potential PET-MAD mapped 77 shifts, up to 0.6 Å to either side of the straight path, in the unstrained neutral crystal. It found no route over 4% lower, and r²SCAN's top fell by under 2% when it was shaken and freed sideways. The plane waves faded out smoothly about a cutoff of 390 eV, with Gaussian smearing of 0.05 eV, and energies are taken to zero width. It was relaxed on 9×9×1 k-points, and its energy is on 15×15×1. The DFT code's search for lower electronic states ran on each final structure, and included magnetic ones. HSE06, PBEsol and LDA repeated the highest points and the end as single points on r²SCAN's structures, at 390, 390 and 390 eV. The structures were scaled by 1.000 for PBEsol and 0.994 for LDA, which brings the pure host to that functional's own volume. HSE06 took the coarser mesh, and its energies add r²SCAN's change from that to the finer one. There is no spin–orbit coupling, and no vibration or temperature. Neighbours are listed out to 2.30 Å, or to 1.22 times the nearest one's distance if that is more.", "known_errors": "The energy of slip hasn't been checked against measurements. Cells half as long again moved six curves' tops by 0.3% on average. A search on a wider grid, with about four times the points, found no lower unbroken path for any of 20 curves drawn at random. The effect of strain or of carriers hasn't been checked against measurements.", "geometry_r2SCAN": {"vector_in_the_printed_cells_ang": [0.0, 1.777, 0.0], "its_length_ang": 1.777, "gap_between_the_atomic_planes_ang": 0.588}, "straight_path": {"highest_energy_mJ_per_m2": {"r2SCAN": 3322, "HSE06": 3393, "PBEsol": 3216, "LDA": 3312}, "agreement": "The methods agree on the sign. They span 177, or 5% of their mean size.", "its_share_of_the_vector": 0.5, "steepest_slope_r2SCAN_GPa": 59.47, "curve_r2SCAN": {"share_of_the_vector": [0.1, 0.2, 0.3, 0.4, 0.5, 0.6, 0.7, 0.8, 0.9, 1.0], "energy_mJ_per_m2": [476, 1467, 2443, 3102, 3322, 3079, 2412, 1443, 469, 2.6], "restoring_stress_GPa": [47.18, 59.31, 47.78, 25.25, -0.66, -26.25, -47.81, -58.5, -46.25, 0.0], "expansion_along_the_normal_ang": [0.02, 0.05, 0.09, 0.11, 0.12, 0.11, 0.08, 0.05, 0.02, 0.0], "gap_on_the_mesh_eV": [2.04, 1.15, 0.44, 0.06, 0.0, 0.16, 0.6, 1.25, 1.98, 2.2], "shortest_distance_across_the_plane_ang": ["C–Si 1.80", "C–Si 1.76", "C–Si 1.74", "C–Si 1.72", "C–Si 1.72", "C–Si 1.73", "C–Si 1.74", "C–Si 1.76", "C–Si 1.81", "C–Si 1.88"]}, "at_the_highest_point_r2SCAN": {"on_the_coarser_mesh_mJ_per_m2": 3322, "nearest_inequivalent_atoms": [{"element": "C", "height_ang": -2.8, "neighbours_ang": "1 Si at 1.845, 3 Si at 1.874", "bader_charge_e": -2.91}, {"element": "Si", "height_ang": -2.21, "neighbours_ang": "1 C at 1.820, 3 C at 1.874", "bader_charge_e": 2.93}, {"element": "C", "height_ang": -0.39, "neighbours_ang": "2 Si at 1.722, 1 Si at 1.820", "bader_charge_e": -2.85}, {"element": "Si", "height_ang": 0.39, "neighbours_ang": "2 C at 1.722, 1 C at 1.826", "bader_charge_e": 2.86}, {"element": "C", "height_ang": 2.21, "neighbours_ang": "1 Si at 1.826, 3 Si at 1.871", "bader_charge_e": -2.95}, {"element": "Si", "height_ang": 2.8, "neighbours_ang": "1 C at 1.844, 3 C at 1.871", "bader_charge_e": 2.93}], "cell_ang": [[3.079, 0.0, 0.0], [1.539, 2.666, 0.0], [0.0, 0.889, 29.429]], "atoms_ang": ["Si 3.079 1.777 0.326", "C 3.079 1.777 2.171", "Si 1.539 0.889 2.766", "C 1.539 0.889 4.611", "Si 1.539 2.666 5.213", "C 1.539 2.666 7.062", "Si 1.539 0.889 7.655", "C 1.539 0.889 9.500", "Si 3.079 1.777 10.096", "C 3.079 1.777 11.941", "Si 1.539 2.666 12.535", "C 1.539 2.666 14.355", "Si 3.079 2.666 15.128", "C 3.079 2.666 16.953", "Si 1.539 1.777 17.537", "C 1.539 1.777 19.381", "Si 3.079 0.889 19.983", "C 3.079 0.889 21.832", "Si 1.539 1.777 22.426", "C 1.539 1.777 24.270", "Si 3.079 2.666 24.866", "C 3.079 2.666 26.710", "Si 3.079 0.889 27.312", "C 3.079 0.889 29.162"]}}, "energy_at_the_straight_path's_end_mJ_per_m2": {"r2SCAN": 2.6, "HSE06": 2.3, "PBEsol": 3.4, "LDA": 3.4}, "perfect_crystal_r2SCAN": {"space_group": "P6_3mc (186)", "unstrained_cell_to_which_the_indices_refer": {"a_ang": 3.079, "b_ang": 3.079, "c_ang": 15.107, "alpha": 90.0, "beta": 90.0, "gamma": 120.0}, "bulk_modulus_at_fixed_shape_and_sites_GPa": 227, "unstrained_gap_eV": 2.4, "stress_xx_yy_zz_GPa_tension_positive": [-1.9, -1.9, -18.3], "atoms": [{"element": "Si", "neighbours_ang": "1 C at 1.849, 3 C at 1.872", "bader_charge_e": 2.93}, {"element": "C", "neighbours_ang": "1 Si at 1.849, 3 Si at 1.873", "bader_charge_e": -2.92}, {"element": "Si", "neighbours_ang": "1 C at 1.848, 3 C at 1.873", "bader_charge_e": 2.92}, {"element": "Si", "neighbours_ang": "1 C at 1.853, 3 C at 1.875", "bader_charge_e": 2.92}]}, "run_times": ["r²SCAN relaxation of the perfect crystal, in the DFT code (12 atoms): 18 s on 8 vCPUs (AMD EPYC).", "a search of paths of slip on the learned potential PET-MAD (24 atoms): 42 s on 16 vCPUs (AMD EPYC).", "r²SCAN single points of the perfect crystal, in the DFT code (12 atoms): 83 s on 8 vCPUs (Intel Xeon).", "r²SCAN relaxations and single points along a slip, in the DFT code, 2 runs (24 atoms): 111 to 733 s each on 16 vCPUs (Intel Xeon).", "HSE06 single points on r²SCAN's structures, in the DFT code (24 atoms): 116 s on 16 vCPUs (AMD EPYC).", "PBEsol search for the perfect crystal's volume, in the DFT code (12 atoms): 4 s on 8 vCPUs (AMD EPYC).", "PBEsol single points on r²SCAN's structures, in the DFT code (24 atoms): 100 s on 16 vCPUs (Intel Xeon).", "LDA search for the perfect crystal's volume, in the DFT code (12 atoms): 7 s on 8 vCPUs (AMD EPYC).", "LDA single points on r²SCAN's structures, in the DFT code (24 atoms): 94 s on 16 vCPUs (Intel Xeon)."]}